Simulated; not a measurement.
{"formula": "Y10RuGa3", "space_group": "P6_3/mmc", "property": "Bader charges", "method": {"name": "r²SCAN, with Bader's analysis of the density", "program": "our DFT code", "known_error": "In our tests on over 100 crystals, our DFT code's and VASP's mean charges of an element differed by 0.01 e in the median, and by about 0.3 e at most, in perchlorates, where our DFT code's match a calculation with all the electrons."}, "notes": ["A Bader charge is not an oxidation state: in a salt it's usually smaller, and in an alloy it also counts how the atoms share the space.", "Our own script averages the atoms' charges, and gives any maximum of the density on a bond between two like atoms of a non-metal or metalloid to those atoms.", "Electrons between the atoms, as in an electride, count as an atom's unless the density has a maximum there."], "caution": "Some of these results are doubtful; see the notes after them.", "structure": {"cell": {"a": 9.671, "c": 9.335}, "sites": [["Y", "2a", 0, 0, 0], ["Y", "6h", 0.5404, 0.0808, 0.25], ["Y", "12k", 0.2078, 0.4156, 0.0592], ["Ru", "2c", "1/3", "2/3", 0.25], ["Ga", "6h", 0.8786, 0.7572, 0.25]], "relaxed_in": "r²SCAN", "starting_structure": "a guess, made by putting other elements into another crystal's structure, and relaxing or resizing it with learned potentials"}, "values": {"mean_charges_e": {"Y": null, "Ru": -3.12, "Ga": -2.09}, "mean_basin_volumes_Å3": {"Y": 21.9, "Ru": 36.9, "Ga": 36.4}, "electrons_outside_the_atoms_per_formula_unit": null}, "ground_state": {"method": "r²SCAN", "program": "our DFT code", "energy_above_hull_meV_per_atom": 39, "magnetic_order": "none"}, "notes_on_the_results": {"notes": ["The density has maxima away from the nuclei, whose 1.33 electrons per formula unit belong to no atom.", "Some are so faint that a small change of the density could remove them. Y has +1.07 e with them and about +0.94 without, so its charge is not settled.", "The basins leave out 4% of the cell, where the density is under 0.001 electrons per bohr³ or belongs to no atom."]}, "run_times": {"this_property": ["Our DFT code, r²SCAN single point with Bader charges (28 atoms, 150 k-points): 17 s on 16 vCPUs (AMD EPYC)."]}}